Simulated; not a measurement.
{"property": "cleavage with guests", "host": "Rh", "host_structure": "fcc", "plane": "(1 1 1)", "guest": "P on Rh sites", "coverage": "4.0 per nm², which is 1 in 4 of the plane's own cells", "series": ["The cleavage of fcc Rh on (1 1 1), with guests on Rh sites, 1 in 4 cells", "The cleavage of fcc Rh on (1 1 1), with P on Rh sites"], "definition": "The guests lie in an ordered sheet at the cut. The work of separation is the energy to part the crystal at a cut, per unit area, and so is the sum of the two new faces' energies. The rigid one moves the two sides apart with no atom relaxed, and the traction is its slope with the opening. The relaxed work's change for each guest is the guest's energy on the new face less that in the crystal, which is the segregation energy in Rice and Wang's theory of embrittlement. A negative one weakens the crystal. The number of guests is fixed, as in a fast fracture, and every cell is neutral. The relaxed work takes them from their lowest form in the crystal to their lowest on a face, and the rigid one parts the crystal as it has relaxed around them. The rigid values are those of one cut. The cut one layer further along, or one that leaves the guests on the other half, can be weaker. Other defects of the same atoms in the crystal, such as an interstitial guest beside a vacancy, weren't searched, and may be lower. The z axis is the plane's normal, so a slab's upper face is (1 1 1).", "method": "r²SCAN in VASP 6.6.1 (a patched build), on 28 sites that are 15.4 Å thick, in a cell of 5.37 × 5.37 Å at 60°, with about 12.5 Å of vacuum once they're apart. The learned potential PET-MAD ranked the plane's cuts, of which r²SCAN's lowest was taken, and searched the clean faces for a reconstruction in this cell. It then relaxed the guest from the faces' outermost Rh sites, and from each sort of Rh site in the crystal, in 22 relaxations. r²SCAN relaxed the lowest forms, and every value and structure here is DFT's. In the crystal the plane's lattice and the cell's lean were held, and its height relaxed on the coarser mesh, so the traction at no opening isn't quite zero. The guest was given no moment of its own in its relaxations. In the guest's relaxations, the host's own atoms were given moments only on a face whose clean form has some. Proposed forms in which a layer peels off, or a whole dense plane of a clean face slides onto other sites, were left out, since in a metastable crystal they begin another phase. The slab's middle, with 4 of its atoms, was held as in the crystal. The rest was relaxed on 25 k-points, and the energy is on 75 k-points, with Methfessel–Paxton smearing of 0.16 eV and, where its faces differ, a dipole correction. A relaxation had that only if the slab has a gap and its two vacuum levels differ by over 1 eV. The closed cell has the same points in the plane, and its cut was opened by lengthening its third vector, with fewer points along that as it opens, which can move the curve's tail by up to 3% of the work. All values are from plane waves to 600 eV and the PAW datasets Rh_sv_GW and P_h. Stresses were corrected for the basis's Pulay stress. Moments, parallel on each face, were tried on any d elements among the atoms that lose bonds. A magnetic state is given if it's over 4 meV lower, so where moments are just setting in, a traction can be too high by a few per cent of the peak. PBEsol, RPBE and r²SCAN+rVV10 repeated the key energies, and the traction at r²SCAN's peak, as single points on its structures, strained to their own lattices, but for r²SCAN+rVV10, which is on r²SCAN's. The other functionals had the starting moments of r²SCAN's magnetic states, and tried no others. Bader's charges are from critic2. Neighbours are listed out to 3.28 Å, or to 1.22 times the nearest one's distance if that is more, and gaps are those on the k-mesh. There is no spin–orbit coupling, zero-point motion or temperature.", "known_errors": "On the cases calculated so far, the main method missed its check against published measurements, most of them taken from abstracts or at second hand: against solutes' measured enthalpies of segregation to elements' surfaces, the sign was right in 63 of 69. The size was off by 85% (0.33 eV) at the median of 30, and typically 1.7 times the measured one, and the order was right in 87% of the pairs whose measurements differ by over 30%. In a few tests, a finer k-mesh, a thicker slab or single points in a second code, our DFT code, moved a guest's change in the relaxed work by about 0.01 eV, or under 1% of its cell's work. A harder search of 9 random cases moved none by over 0.01 eV. Those forms are included, but a face, or a guest on a site, may have a lower one too. The changes in the rigid work and the traction depend far more on the guest's form, and on how it lies to the cut: with N in AlN, two equally low forms give the first as 0.0 and −1.0 eV. ", "change_in_the_relaxed_work_eV_per_guest": {"r2SCAN": -1.35, "PBEsol": -1.29, "RPBE": -1.21, "r2SCAN+rVV10": -1.39}, "agreement_on_that_change": "The methods agree on the sign. They span 0.18 eV, or 14% of their mean size.", "change_in_the_relaxed_work_percent": {"r2SCAN": -19.0, "PBEsol": -17.1, "RPBE": -20.7, "r2SCAN+rVV10": -16.7}, "change_in_the_rigid_work_eV_per_guest": {"r2SCAN": -1.06, "PBEsol": -1.06, "RPBE": -0.95, "r2SCAN+rVV10": -1.12}, "change_in_the_peak_traction_percent": {"r2SCAN": -14.3, "PBEsol": -13.5, "RPBE": -14.3, "r2SCAN+rVV10": -13.8}, "agreement_on_the_traction's_change": "The methods agree on the sign. They span 0.8 percentage points, or 6% of their mean size.", "relaxed_work_of_separation_J_per_m2": {"with_guests": {"r2SCAN": 3.68, "PBEsol": 4.07, "RPBE": 2.9, "r2SCAN+rVV10": 4.43}, "clean": {"r2SCAN": 4.54, "PBEsol": 4.91, "RPBE": 3.65, "r2SCAN+rVV10": 5.32}}, "peak_traction_GPa": {"with_guests": {"r2SCAN": 29.6, "PBEsol": 32.7, "RPBE": 25.5, "r2SCAN+rVV10": 32.0}, "clean": {"r2SCAN": 34.5, "PBEsol": 37.8, "RPBE": 29.8, "r2SCAN+rVV10": 37.1}}, "cut": {"bonds_broken_in_the_cell": "12 Rh–Rh of 2.69 Å", "outermost_atoms": "4 Rh on both faces", "gap_between_its_atomic_planes_ang": 2.19}, "perfect_crystal_r2SCAN": {"space_group": "Fm-3m (225)", "conventional_cell_to_which_the_indices_refer": {"a_ang": 3.8}, "atoms": [{"element": "Rh", "neighbours_ang": "12 Rh at 2.687", "bader_charge_e": 0.0}]}, "guest_in_the_crystal_r2SCAN": {"distance_from_the_cut's_middle_ang": 1.1, "neighbours_ang": "1 Rh at 2.333, 2 Rh at 2.437, 2 Rh at 2.445, 1 Rh at 2.675, 1 Rh at 2.718, 2 Rh at 2.959, 1 Rh at 2.991, 1 Rh at 3.001, 1 Rh at 3.041", "bader_charge_e": 0.06, "expansion_along_the_normal_on_the_coarser_mesh_ang": 0.0, "that_on_the_finer_mesh_estimated_from_its_remaining_stress_ang": -0.02, "starts_on_the_coarser_mesh": [{"start": "one of the search's", "energy_eV": 0.13, "distance_from_the_cut's_middle_ang": 1.08, "neighbours_ang": "6 Rh at 2.646, 6 Rh at 2.687"}, {"start": "one of the search's", "ended": "as the one given"}], "structure": {"cell_ang": [[5.374, 0.0, 0.0], [2.687, 4.654, 0.0], [-2.687, -1.551, 15.359]], "atoms_ang": ["Rh 1.349 0.763 1.106", "Rh 2.689 1.551 3.280", "Rh 4.032 2.330 5.477", "Rh 5.379 3.111 7.676", "Rh 6.725 3.890 9.862", "Rh 8.099 4.640 12.098", "Rh 2.713 3.081 1.052", "Rh 4.031 3.872 3.283", "Rh 5.372 4.660 5.481", "Rh 6.720 5.439 7.670", "Rh 8.073 6.207 9.868", "Rh 9.418 6.958 12.094", "Rh 10.723 7.715 14.270", "Rh 4.025 0.755 1.081", "Rh 5.377 1.548 3.282", "Rh 6.717 2.337 5.473", "Rh 8.058 3.113 7.678", "Rh 9.412 3.880 9.870", "Rh 10.777 4.654 12.069", "Rh 12.136 5.433 14.244", "Rh 5.380 3.068 1.062", "Rh 6.713 3.880 3.288", "Rh 8.058 4.657 5.474", "Rh 9.407 5.435 7.674", "Rh 10.754 6.210 9.871", "Rh 12.106 6.977 12.045", "Rh 13.379 7.858 14.255", "P 9.161 5.832 14.245"]}}, "guest_on_a_face_r2SCAN": {"face": "upper", "height_over_the_host's_outermost_atom_ang": -0.18, "neighbours_ang": "3 Rh at 2.335, 1 Rh at 2.541, 1 Rh at 2.560, 1 Rh at 2.584, 3 Rh at 3.051", "bader_charge_e": 0.01, "work_function_eV": {"upper_face": 4.9, "lower_face": 5.14}, "starts_on_the_coarser_mesh": [{"start": "one of the search's", "ended": "as the one given"}], "structure": {"cell_ang": [[5.374, 0.0, 0.0], [2.687, 4.654, 0.0], [0.0, 0.0, 25.7]], "atoms_ang": ["Rh 1.342 0.775 6.293", "Rh 2.687 1.552 8.440", "Rh 4.030 2.326 10.629", "Rh 5.374 3.103 12.832", "Rh 6.717 3.877 14.997", "Rh 8.074 4.627 17.212", "Rh 2.683 3.103 6.296", "Rh 4.029 3.876 8.441", "Rh 5.373 4.655 10.617", "Rh 6.718 5.430 12.832", "Rh 8.062 6.207 15.045", "Rh 9.376 6.971 17.225", "Rh 10.595 7.460 19.434", "Rh 4.030 0.773 6.296", "Rh 5.371 1.552 8.441", "Rh 6.716 2.326 10.617", "Rh 8.061 3.103 12.832", "Rh 9.401 3.876 15.041", "Rh 10.755 4.678 17.211", "Rh 12.471 5.450 19.437", "Rh 5.374 3.104 6.296", "Rh 6.716 3.878 8.438", "Rh 8.061 4.654 10.617", "Rh 9.405 5.430 12.832", "Rh 10.749 6.203 15.043", "Rh 12.092 6.978 17.233", "Rh 13.264 8.077 19.433", "P 9.423 5.447 19.258"]}}, "clean_slab_r2SCAN": {"work_function_eV": 5.12, "largest_move_from_the_crystal's_sites_ang": 0.05}, "rigid_opening_with_guests_r2SCAN": {"columns": ["opening_ang", "energy_J_per_m2", "traction_GPa"], "rows": ["0 | 0.0 | 0.26", "0.25 | 0.385 | 25.5", "0.45 | 0.951 | 29.6", "0.65 | 1.529 | 27.6", "0.9 | 2.157 | 22.5", "1.4 | 3.022 | 12.7", "2.2 | 3.635 | 4.12", "apart | 3.912 | –"]}, "rigid_opening_clean_r2SCAN": {"columns": ["opening_ang", "energy_J_per_m2", "traction_GPa"], "rows": ["0 | 0.0 | 0.17", "0.25 | 0.437 | 29.2", "0.45 | 1.093 | 34.5", "0.65 | 1.77 | 32.6", "0.9 | 2.513 | 26.8", "1.4 | 3.545 | 15.1", "2.2 | 4.276 | 4.88", "apart | 4.594 | –"]}, "run_times": ["r²SCAN relaxation of the crystal, in VASP (1 atoms): 168 s on 16 vCPUs (AMD EPYC).", "a search of cuts and their faces on the learned potential PET-MAD (7 atoms): 60 s on 16 vCPUs (Intel Xeon).", "r²SCAN relaxation of a slab, in VASP (7 atoms): 399 s on 16 vCPUs (AMD EPYC).", "r²SCAN trial of moments, in VASP (7 atoms): 632 s on 16 vCPUs (AMD EPYC).", "r²SCAN relaxation of a slab, from a shake, in VASP (7 atoms): 745 s on 16 vCPUs (AMD EPYC).", "a search of faces in a wider cell on the learned potential PET-MAD (28 atoms): 215 s on 16 vCPUs (AMD EPYC).", "r²SCAN relaxation of a slab, in VASP, 2 runs (28 atoms): 482 to 4,856 s each on 32 vCPUs (AMD EPYC).", "r²SCAN trial of moments, in VASP (28 atoms): 1,344 s on 32 vCPUs (AMD EPYC).", "r²SCAN relaxation of a slab, from a shake, in VASP (28 atoms): 6,677 s on 32 vCPUs (AMD EPYC).", "a search of a guest's sites on the learned potential PET-MAD (28 atoms): 84 s on 16 vCPUs (AMD EPYC).", "r²SCAN single point of the closed cell, in VASP, 3 runs (28 atoms): 384 to 5,355 s each on 32 vCPUs (AMD EPYC, Intel Xeon).", "r²SCAN single point of a slab, in VASP, 4 runs (28 atoms): 1,616 to 13,548 s each on 32 vCPUs (AMD EPYC, Intel Xeon).", "r²SCAN single point of a partly opened cut, in VASP, 12 runs (28 atoms): 842 to 8,008 s each on 32 vCPUs (AMD EPYC, Intel Xeon).", "PBEsol relaxation of the crystal, in VASP (1 atoms): 27 s on 16 vCPUs (AMD EPYC).", "PBEsol single point of the closed cell, in VASP, 2 runs (28 atoms): 501 to 1,815 s each on 32 vCPUs (AMD EPYC, Intel Xeon).", "PBEsol single point of a slab, in VASP, 4 runs (28 atoms): 475 to 5,590 s each on 32 vCPUs (AMD EPYC).", "PBEsol single point of a partly opened cut, in VASP, 2 runs (28 atoms): 564 to 3,017 s each on 32 vCPUs (AMD EPYC).", "RPBE relaxation of the crystal, in VASP (1 atoms): 35 s on 16 vCPUs (AMD EPYC).", "RPBE single point of the closed cell, in VASP, 2 runs (28 atoms): 401 to 3,207 s each on 32 vCPUs (AMD EPYC).", "RPBE single point of a slab, in VASP, 4 runs (28 atoms): 646 to 5,243 s each on 32 vCPUs (AMD EPYC, Intel Xeon).", "RPBE single point of a partly opened cut, in VASP, 2 runs (28 atoms): 758 to 2,949 s each on 32 vCPUs (AMD EPYC).", "r²SCAN+rVV10 single point of the closed cell, in VASP, 2 runs (28 atoms): 573 to 4,996 s each on 32 vCPUs (AMD EPYC).", "r²SCAN+rVV10 single point of a slab, in VASP, 4 runs (28 atoms): 882 to 5,812 s each on 32 vCPUs (AMD EPYC, Intel Xeon).", "r²SCAN+rVV10 single point of a partly opened cut, in VASP, 2 runs (28 atoms): 1,178 to 9,300 s each on 32 vCPUs (AMD EPYC).", "r²SCAN relaxation of the crystal with its guest, in VASP, 2 runs (28 atoms): 1,314 to 4,066 s each on 32 vCPUs (AMD EPYC)."]}